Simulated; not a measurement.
{"formula": "Ba2YTaO6", "space_group": "C2/m", "property": "Bader charges", "method": {"name": "r²SCAN, with Bader's analysis of the density", "program": "our DFT code", "known_error": "In our tests on over 100 crystals, our DFT code's and VASP's mean charges of an element differed by 0.01 e in the median, and by about 0.3 e at most, in perchlorates, where our DFT code's match a calculation with all the electrons."}, "notes": ["A Bader charge is not an oxidation state: in a salt it's usually smaller, and in an alloy it also counts how the atoms share the space.", "Our own script averages the atoms' charges, and gives any maximum of the density on a bond between two like atoms of a non-metal or metalloid to those atoms.", "The values leave out spin–orbit coupling.", "The remaining notes are on the crystal's structure and ground state.", "In a wide-gap oxide of Ti, V, Nb, Ta, Mo or W, the gap in r²SCAN is typically 0 to 15% below the measured edge of absorption, by our tests."], "values": {"mean_charges_e": {"Ba": 1.58, "Y": 2.21, "Ta": 3.0, "O": -1.4}, "mean_basin_volumes_Å3": {"Ba": 22.9, "Y": 11.9, "Ta": 8.9, "O": 14.1}}, "structure": {"cell": {"a": 10.344, "b": 5.973, "c": 5.989, "beta": 125.33}, "sites": [["Ba", "4i", 0.2498, 0, 0.7489], ["Y", "2a", 0, 0, 0], ["Ta", "2d", 0, 0.5, 0.5], ["O", "4i", 0.2647, 0, 0.2299], ["O", "8j", 0.0178, 0.2641, 0.2829]], "relaxed_in": "r²SCAN", "starting_structure": "a guess, made by putting other elements into another crystal's structure, and relaxing or resizing it with learned potentials"}, "ground_state": {"method": "r²SCAN", "program": "our DFT code", "energy_above_hull_meV_per_atom": 0, "magnetic_order": "none"}, "run_times": {"this_property": ["Our DFT code, r²SCAN single point with Bader charges (10 atoms, 294 k-points): 18 s on 4 vCPUs (AMD EPYC)."]}}